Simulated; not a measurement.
{"property": "how strain changes a point defect's energies", "host": "β-Ga2O3", "formula": "Ga2O3", "defect": "S on a site of O paired with a vacancy of O", "symbol": "S_O–v_O", "method": "Plane-wave PAW DFT, in a supercell of 170 sites with one k-point away from Γ, Gaussian smearing of 0.01 eV and no symmetry, at 0 K and without vibrations, dispersion or spin–orbit coupling. Each charge starts from its own lowest site, structure and spin, which a search of many sites, rebonded shapes and random moves had found in r²SCAN and HSE06, without strain and with an older build. HSE06 relaxed the atoms to 0.005 eV/Å without strain, and to 0.01 at each strain of the series. DD-r²SCAN and r²SCAN each moved the atoms again, without strain. Each method has its own lattice and elastic constants, and its cutoff's middle is 510 eV in HSE06, 570 eV in DD-r²SCAN and 570 eV in r²SCAN. DD-r²SCAN is a dielectric-dependent global hybrid on r²SCAN, whose 26.5% of exact exchange is the inverse of r²SCAN's optical permittivity. G₀W₀ gives only the slope of the host's gap, on r²SCAN's orbitals and lattice and among 4×2×2 k-points, and warned that its gap or screening isn't converged. Each relaxed cell was searched for lower electronic states. A strained one starts from the unstrained structure and magnetic order, so another form may come lower under strain. Dipoles come from the stress less the perfect supercell's, averaged over the defect's own symmetry. Charged formation energies have Kumagai and Oba's correction, with r²SCAN's static permittivity and its slope in the strain. Their dipoles take the band edge's own slope, in place of the program's estimated offset.", "known_error": "Against measurements, and as a share of their mean size, HSE06 missed the volumes of 12 dopants in Si, Ge, GaAs and diamond by 20% on average, the pressure shifts of 16 levels in Si, Ge, GaAs and InP by 19%, and the traceless dipoles of 6 defects in Si and diamond by 26%, with every clear sign right. Most of those levels' shifts are largely the band's own. No other host was checked, and so no oxide or nitride.", "definitions": "Strain and stress are positive in tension. The conventional cell's a lies along x and its b in the plane of x and y, and tensors are listed as xx, yy, zz, yz, xz and xy. The elastic dipole is minus the formation energy's slope in the strain, with the atoms' chemical potentials fixed. The relaxation volume is that energy's slope in the pressure, where 1 Å³ is 6.24 meV/GPa. It's the crystal's change of volume at a fixed number of sites. An atom's listed neighbours are only its nearest, and may leave out bonds that are over about a tenth longer. So these volumes and the series leave out the new site that a vacancy's atom may take elsewhere, which its formation volume and enthalpy would include. A charged defect's values depend on where its electrons go, and have the Fermi level tied to the valence band's top unless they name the conduction band. Where a strain splits either edge, dipoles and slopes take its mean, while the series takes the highest valence state and the lowest conduction one. Under biaxial strain the crystal is a film on the named plane with a free face, and under uniaxial stress a bar along the named direction with free sides, both by linear elasticity. The values hold only for the printed form and its copies under the host's symmetry. Any form on an unlike site or along an unlike bond wasn't strained, though it can lie close in energy and have slopes of the other sign.", "notes": ["At the charge +4: In the search this pair lay above its separated parts at every Fermi level, so it isn't bound, and would last only while they can't move.", "By the search it can also take the charge +6, at which it wasn't strained."], "host_crystal": {"space_group": "C2/m", "a_b_c_Å": {"HSE06": [12.279, 3.042, 5.808], "DD-r²SCAN": [12.163, 3.017, 5.77], "r²SCAN": [12.256, 3.04, 5.809]}, "β_in_HSE06_degrees": 103.8, "volume_per_atom_Å3": {"HSE06": 10.53, "DD-r²SCAN": 10.28, "r²SCAN": 10.51}, "bulk_modulus_GPa": {"HSE06": 181, "DD-r²SCAN": 197, "r²SCAN": 181}, "elastic_constants_in_HSE06_GPa": {"C11": 246, "C12": 127, "C13": 135, "C15": -19, "C22": 357, "C23": 81, "C25": 14, "C33": 358, "C35": 8, "C44": 52, "C46": 18, "C55": 76, "C66": 99}, "band_gap_eV": {"HSE06": 4.19, "DD-r²SCAN": 5.74, "r²SCAN": 3.02}, "gap_under_pressure_meV_per_GPa": {"HSE06": 46.3, "DD-r²SCAN": 44.7, "r²SCAN": 45.0, "G₀W₀": 53.8}, "dipole_to_add_per_unit_charge_for_the_conduction_band_in_HSE06_eV": [8.4, 7.8, 9.0, 0.0, -0.6, 0.0]}, "states": [{"charge": 4, "net_spin_μB": 0, "structure_in_HSE06": {"point_group_within_0.1_Å": "m", "in_words": "One S lies between the sites, with 1 O at 1.62 Å. A site of O, which in the perfect crystal has 3 neighbours at a mean 1.91 Å, is empty, with 3 Ga at 2.24 to 2.25 Å from its middle. A site of O, which in the perfect crystal has 3 neighbours at a mean 1.91 Å, is empty, with 3 Ga at 2.25 Å from its middle. The host's other largest moves are O by 0.55 Å, Ga by 0.45 Å, Ga by 0.42 Å and Ga by 0.42 Å.", "nearest_atoms_Å": ["S -0.31 0.00 0.41", "O -1.92 0.00 0.62", "Ga 0.53 3.25 -1.58", "Ga 0.72 1.48 1.97", "Ga 0.61 0.00 -1.79", "Ga 0.72 -1.47 1.97", "Ga 0.55 -3.25 -1.58"]}, "Bader_charges_and_volumes_in_HSE06": "S +0.11 e and 19.5 Å³; the perfect host's Ga +2.01 e and 7.7 Å³; the perfect host's O -1.34 e and 12.4 Å³", "elastic_dipole_eV": {"HSE06": [8.6, 18.7, 31.3, 0.0, 4.8, 0.0], "DD-r²SCAN": [9.6, 19.8, 32.1, 0.0, 5.8, 0.0], "r²SCAN": [7.8, 17.6, 30.1, 0.0, 4.7, 0.0]}, "relaxation_volume_Å3": {"HSE06": 15.8, "DD-r²SCAN": 15.2, "r²SCAN": 14.8}, "relaxation_volume_with_the_Fermi_level_at_the_conduction_band_Å3": {"HSE06": 45.5, "DD-r²SCAN": 43.8, "r²SCAN": 43.7}, "slopes_of_the_formation_energy": {"meV_per_%_of_biaxial_strain": {"(0 0 1)": {"HSE06": -90, "DD-r²SCAN": -100, "r²SCAN": -72}}, "meV_per_%_of_strain_under_uniaxial_stress": {"[1 0 0]": {"HSE06": 53, "DD-r²SCAN": 46, "r²SCAN": 55}}}}, {"charge": 2, "net_spin_μB": 0, "structure_in_HSE06": {"point_group_within_0.1_Å": "1", "in_words": "One S has 3 Ga at 2.23 to 2.33 Å, and lies 0.55 Å from a site of O, which in the perfect crystal has 3 neighbours at a mean 1.91 Å. One Ga lies between the sites, with 3 O at 1.79 to 1.80 Å and 1 O at 2.04 Å. A site of Ga, which in the perfect crystal has 4 neighbours at a mean 1.84 Å, is empty, with 3 O at 1.87 to 1.92 Å from its middle. A site of O, which in the perfect crystal has 4 neighbours at a mean 2.01 Å, is empty, with 3 Ga at 2.23 to 2.35 Å from its middle. The host's other largest moves are O by 0.36 Å.", "nearest_atoms_Å": ["S -1.63 1.03 -0.58", "Ga 1.57 -0.34 -0.58", "O 0.42 -0.37 -1.96", "O 1.71 1.20 0.33", "O 1.70 -1.90 0.32", "O 3.61 -0.35 -0.64", "Ga -2.74 -0.49 0.60", "Ga -2.66 1.13 -2.58", "Ga -0.80 -2.03 2.82", "Ga -2.52 2.79 0.66", "Ga -0.83 1.35 2.84"]}, "Bader_charges_and_volumes_in_HSE06": "S -0.96 e and 22.3 Å³; Ga +1.95 e and 8.4 Å³", "elastic_dipole_eV": {"HSE06": [12.8, 18.4, 24.5, 1.7, -2.7, 2.1], "DD-r²SCAN": [14.0, 20.1, 26.0, 1.8, -2.8, 2.3], "r²SCAN": [12.3, 18.1, 24.4, 1.6, -2.9, 2.0]}, "relaxation_volume_Å3": {"HSE06": 15.5, "DD-r²SCAN": 15.3, "r²SCAN": 15.2}, "relaxation_volume_with_the_Fermi_level_at_the_conduction_band_Å3": {"HSE06": 30.4, "DD-r²SCAN": 29.7, "r²SCAN": 29.6}, "slopes_of_the_formation_energy": {"meV_per_%_of_biaxial_strain": {"(0 0 1)": {"HSE06": -160, "DD-r²SCAN": -173, "r²SCAN": -145}}, "meV_per_%_of_strain_under_uniaxial_stress": {"[1 0 0]": {"HSE06": 14, "DD-r²SCAN": 12, "r²SCAN": 20}}}}, {"charge": 0, "net_spin_μB": 0, "structure_in_HSE06": {"point_group_within_0.1_Å": "1", "in_words": "One S has 3 Ga at 2.23 to 2.27 Å, and lies 0.43 Å from a site of O, which in the perfect crystal has 3 neighbours at a mean 1.91 Å. A site of O, which in the perfect crystal has 3 neighbours at a mean 1.87 Å, is empty, with 1 Ga at 1.47 Å, 1 Ga at 1.62 Å and 1 Ga at 2.10 Å from its middle. The host's other largest moves are Ga by 0.45 Å.", "nearest_atoms_Å": ["S 0.94 -0.77 0.97", "Ga -0.11 -0.46 -0.98", "Ga 0.00 2.08 -0.71", "Ga -2.98 0.78 -1.34", "Ga 0.18 0.87 2.35", "Ga 0.15 -2.38 2.36"]}, "Bader_charges_and_volumes_in_HSE06": "S -1.01 e and 20.0 Å³", "elastic_dipole_eV": {"HSE06": [7.7, 1.3, 14.7, -0.4, 0.4, 0.3], "DD-r²SCAN": [8.1, 1.9, 15.8, -0.5, 0.4, 0.3], "r²SCAN": [7.6, 1.6, 14.7, -0.4, 0.3, 0.4]}, "relaxation_volume_Å3": {"HSE06": 6.9, "DD-r²SCAN": 6.8, "r²SCAN": 6.9}, "slopes_of_the_formation_energy": {"meV_per_%_of_biaxial_strain": {"(0 0 1)": {"HSE06": -2, "DD-r²SCAN": -1, "r²SCAN": -1}}, "meV_per_%_of_strain_under_uniaxial_stress": {"[1 0 0]": {"HSE06": -28, "DD-r²SCAN": -25, "r²SCAN": -24}}}}], "levels": [{"transition": "(+4/+2)", "notes": ["These charges' lowest forms are different centres, on unlike sites, along unlike axes or with their parts exchanged. So this level and its shifts hold only if the defect can move from one to the other."], "above_the_valence_band_eV": {"HSE06": 1.12, "DD-r²SCAN": 1.75, "r²SCAN": 0.22}, "growth_of_its_distance_from_the_valence_band_meV_per_GPa": {"HSE06": -1, "DD-r²SCAN": 0, "r²SCAN": 1}, "growth_of_its_distance_from_the_conduction_band_meV_per_GPa": {"HSE06": 47, "DD-r²SCAN": 44, "r²SCAN": 44}}, {"transition": "(+2/0)", "notes": ["These charges' lowest forms are different centres, on unlike sites, along unlike axes or with their parts exchanged. So this level and its shifts hold only if the defect can move from one to the other."], "above_the_valence_band_eV": {"HSE06": 3.01, "DD-r²SCAN": 3.69, "r²SCAN": 2.05}, "growth_of_its_distance_from_the_valence_band_meV_per_GPa": {"HSE06": -27, "DD-r²SCAN": -27, "r²SCAN": -26}, "growth_of_its_distance_from_the_conduction_band_meV_per_GPa": {"HSE06": 73, "DD-r²SCAN": 71, "r²SCAN": 71}}], "agreement_of_the_methods": "Each of the defect's volumes and slopes has 3 methods. Of the 13 that aren't close to zero, they agree on every sign, and their range is a median 6% of the largest size. They agree on the order of the charges' volumes.", "series_in_HSE06": {"hydrostatic_pressure": {"volume_change_%": [-1.5, 0.0, 1.5], "pressure_GPa": [2.8, 0.0, -2.63], "band_gap_eV": [4.316, 4.19, 4.065], "charge_+4": {"change_in_formation_energy_meV": [274, 0, -283], "the_same_at_the_conduction_band_meV": [778, 0, -784], "mean_distance_from_S_to_its_1_nearest_O_Å": [1.617, 1.616, 1.616], "mean_distance_from_an_empty_site_of_O_to_its_neighbours_Å": [2.235, 2.247, 2.258]}, "charge_+2": {"change_in_formation_energy_meV": [262, 0, -264], "the_same_at_the_conduction_band_meV": [513, 0, -515], "mean_distance_from_S_to_its_3_nearest_Ga_Å": [2.258, 2.267, 2.276], "mean_distance_from_an_empty_site_of_O_to_its_neighbours_less_any_that_has_left_its_site_Å": [2.281, 2.299, 2.317]}, "charge_0": {"change_in_formation_energy_meV": [115, 0, -120], "mean_distance_from_S_to_its_3_nearest_Ga_Å": [2.251, 2.258, 2.266], "mean_distance_from_an_empty_site_of_O_to_its_neighbours_Å": [1.706, 1.728, 1.749]}, "(+4/+2)_between_different_centres_above_the_valence_band_eV": [1.117, 1.124, 1.133], "(+2/0)_between_different_centres_above_the_valence_band_eV": [2.94, 3.013, 3.086]}, "biaxial_strain_on_(0 0 1)": {"strain_%": [-2.0, -1.0, 0.0, 1.0, 2.0], "stress_GPa": [-7.17, -3.62, 0.0, 3.62, 7.17], "volume_change_per_unit_strain": 1.39, "band_gap_eV": [4.386, 4.293, 4.19, 4.038, 3.861], "rise_of_the_valence_top_beyond_its_mean_slope_meV": [-2, -1, 0, 41, 98], "charge_+4": {"change_in_formation_energy_meV": [175, 89, 0, 66, 184], "the_same_at_the_conduction_band_meV": [958, 501, 0, -542, -1133], "mean_distance_from_S_to_its_1_nearest_O_Å": [1.614, 1.616, 1.616, 1.617, 1.617], "mean_distance_from_an_empty_site_of_O_to_its_neighbours_Å": [2.248, 2.248, 2.247, 2.245, 2.244]}, "charge_+2": {"change_in_formation_energy_meV": [274, 146, 0, -85, -161], "the_same_at_the_conduction_band_meV": [665, 352, 0, -389, -819], "mean_distance_from_S_to_its_3_nearest_Ga_Å": [2.257, 2.262, 2.267, 2.272, 2.279], "mean_distance_from_an_empty_site_of_O_to_its_neighbours_less_any_that_has_left_its_site_Å": [2.263, 2.281, 2.299, 2.318, 2.34]}, "charge_0": {"change_in_formation_energy_meV": [-11, -3, 0, -8, -29], "mean_distance_from_S_to_its_3_nearest_Ga_Å": [2.259, 2.258, 2.258, 2.259, 2.261], "mean_distance_from_an_empty_site_of_O_to_its_neighbours_Å": [1.68, 1.703, 1.728, 1.753, 1.78]}, "(+4/+2)_between_different_centres_above_the_valence_band_eV": [1.173, 1.152, 1.124, 1.048, 0.951], "(+2/0)_between_different_centres_above_the_valence_band_eV": [2.871, 2.939, 3.013, 3.052, 3.079]}, "uniaxial_stress_along_[1 0 0]": {"strain_%": [-1.0, 0.0, 1.0], "stress_GPa": [-1.6, 0.0, 1.59], "volume_change_per_unit_strain": 0.39, "band_gap_eV": [4.221, 4.19, 4.157], "charge_+4": {"change_in_formation_energy_meV": [-57, 0, 63], "the_same_at_the_conduction_band_meV": [66, 0, -70], "mean_distance_from_S_to_its_1_nearest_O_Å": [1.616, 1.616, 1.617], "mean_distance_from_an_empty_site_of_O_to_its_neighbours_Å": [2.252, 2.247, 2.242]}, "charge_+2": {"change_in_formation_energy_meV": [-17, 0, 15], "the_same_at_the_conduction_band_meV": [45, 0, -51], "mean_distance_from_S_to_its_3_nearest_Ga_Å": [2.268, 2.267, 2.265], "mean_distance_from_an_empty_site_of_O_to_its_neighbours_less_any_that_has_left_its_site_Å": [2.295, 2.299, 2.303]}, "charge_0": {"change_in_formation_energy_meV": [24, 0, -32], "mean_distance_from_S_to_its_3_nearest_Ga_Å": [2.261, 2.258, 2.256], "mean_distance_from_an_empty_site_of_O_to_its_neighbours_Å": [1.712, 1.728, 1.743]}, "(+4/+2)_between_different_centres_above_the_valence_band_eV": [1.144, 1.124, 1.1], "(+2/0)_between_different_centres_above_the_valence_band_eV": [3.034, 3.013, 2.99]}}, "run_times": ["HSE06 relaxation and search for lower states of the perfect supercell, in the DFT code (170 atoms): 29 s on one H200.", "HSE06 relaxation and search for lower states, in the DFT code, 3 runs (169 atoms): 29 to 37 s each on one H100.", "HSE06 relaxations and searches for lower states under strain of the perfect supercell, in the DFT code, 2 runs (170 atoms): 53 to 57 s each on one H200.", "HSE06 relaxations and searches for lower states under strain of the perfect supercell, in the DFT code (170 atoms): 91 s on one H100.", "HSE06 relaxations and searches for lower states under strain, in the DFT code, 3 runs (169 atoms): 189 to 203 s each on one H100.", "DD-r²SCAN relaxation and search for lower states of the perfect supercell, in the DFT code (170 atoms): 42 s on one H200.", "DD-r²SCAN relaxation and search for lower states, in the DFT code, 3 runs (169 atoms): 40 to 48 s each on one H100.", "r²SCAN relaxation and search for lower states of the perfect supercell, in the DFT code (170 atoms): 139 s on 8 vCPUs (AMD EPYC).", "r²SCAN relaxation and search for lower states, in the DFT code, 3 runs (169 atoms): 218 to 435 s each on 8 vCPUs (AMD EPYC 9755, Intel Xeon 6975P-C)."]}